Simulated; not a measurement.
{"formula": "La4Sn2Bi", "space_group": "I-42d", "property": "orbital make-up of the electronic states", "method": {"name": "r²SCAN, with Löwdin's projections of the states", "program": "our DFT code", "known_error": "In our tests on 61 crystals, our DFT code and VASP agreed within 0.05 eV on a centre and 1 point on a share nine times in ten, but another choice of orbitals often changes a share by 10 to 60% of itself, and typically moves a centre by 0.1 eV, or by 0.3 for an early metal's d and 0.7 for a metal's p."}, "notes": ["Our DFT code projects the states on free atoms' orbitals, made orthogonal by Löwdin's method, and our own script averages over energy, so counts and shares are approximate.", "A shell's centre is the mean energy of the middle 80% of its filled states, over all its element's atoms, and its marks are the means around their 10% and 90% points. Its count includes its share of the bonds, so a formally empty shell has one too.", "Energies are from the Fermi level, and states are counted down to −12 eV, or −17 for La 5d, Sn 5s, Sn 5p, Bi 6s and Bi 6p. A shell may have gaps between its marks, so its centre is a mean and needn't be a level. Weight in a distant band can pull a mark far out, and the centre too.", "Densities of states are of both spins, and are converged to about 5%, except beside narrow peaks and in dips. Those at the Fermi level are averaged over about 0.1 eV, so beside a steep edge they take in its tail.", "The rest of the states lies in shells that aren't named, such as most elements' outer s, or in no orbital, as between the atoms. Most metals' empty p shells aren't projected on, so their neighbours' counts and shares take in part of that weight.", "The d shell of La is wide enough to take in part of the neighbours' states, so its weight in the filled states and at the Fermi level can be too high.", "The f shell of La is empty in the free atom, so its count is mixed in from other states, and its weight in the filled states and at the Fermi level depends much on the projection.", "These states are calculated without spin–orbit coupling, which would split Bi 6p and Sn 5p."], "caution": "The crystal's structure or ground state is in some doubt; see the notes after the results.", "structure": {"cell": {"a": 9.863, "c": 9.858}, "sites": [["La", "16e", 0.0715, 0.1785, 0.309], ["Sn", "8d", 0.3729, 0.25, 0.125], ["Bi", "4a", 0, 0, 0]], "relaxed_in": "r²SCAN", "starting_structure": "a guess, made by putting other elements into another crystal's structure, and relaxing or resizing it with learned potentials"}, "values": {"filled_shells": {"La 5d": {"electrons_per_atom": 2.0, "centre_eV": -1.9, "lower_mark_eV": null, "upper_mark_eV": -0.4}, "La 4f": {"electrons_per_atom": 0.1, "centre_eV": -1.4, "lower_mark_eV": -3.6, "upper_mark_eV": -0.4}, "Sn 5s": {"electrons_per_atom": 1.4, "centre_eV": -7.01, "lower_mark_eV": -7.3, "upper_mark_eV": -6.4}, "Sn 5p": {"electrons_per_atom": 3.0, "centre_eV": -1.6, "lower_mark_eV": -2.8, "upper_mark_eV": -0.9}, "Bi 6s": {"electrons_per_atom": 1.6, "centre_eV": -10.9, "lower_mark_eV": -11.0, "upper_mark_eV": -10.7}, "Bi 6p": {"electrons_per_atom": 3.6, "centre_eV": -2.48, "lower_mark_eV": -3.2, "upper_mark_eV": -1.3}}, "states_at_the_fermi_level_per_eV_per_atom": 0.81, "mean_states_per_eV_per_atom_in_ranges_from_the_fermi_level": {"−1.5 to 0 eV": 0.7, "−0.3 to 0 eV": 0.47, "0 to 0.3 eV": 1.15, "0 to 1.5 eV": 1.49}, "shares_at_the_fermi_level_percent": {"La 5d": 83, "La 4f": 6, "Sn 5p": 4, "Bi 6p": 1, "the rest": 5}, "states_at_the_fermi_level_per_eV_per_atom_of_its_element": {"La 5d": 1.18, "La 4f": 0.084, "Sn 5s": 0.008, "Sn 5p": 0.12, "Bi 6s": 0.009, "Bi 6p": 0.084}}, "ground_state": {"method": "r²SCAN", "program": "our DFT code", "energy_above_hull_meV_per_atom": 3, "magnetic_order": "ferromagnetic", "kind_of_order_is_decided_in_this_method": false}, "notes_on_the_results": {"notes": ["Part of La 5d lies far down, among the s bands, which pull its lower mark down to −5.5 eV, so that isn't given as a value.", "Within 1.5 eV of the Fermi level the density of states, per eV and atom and averaged over about 0.1 eV, is highest (5.28) at the upper end of that range. Within 1.5 eV of the Fermi level it is lowest (0.034) at −0.40 eV.", "The remaining notes are on the crystal's structure and ground state.", "The magnetic order is undecided, since the lowest states are too close to rank with confidence. DFT often gives a metal weak moments that the real one lacks, so this one's may not be real."]}, "run_times": {"this_property": ["Our DFT code, r²SCAN single point with density of states (14 atoms, 5×5×5 k-mesh, 10×10×10 k-mesh for the density of states, spin-polarised): 4.3 min on 16 vCPUs (AMD EPYC)."]}}